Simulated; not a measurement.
{"series": "Paramagnetic pairs with Ta on a site of Sn in rutile SnO₂, at the charge +1", "what_changes": "its partner (a small v is a vacancy)", "about": "These values are gathered from the members' own records, and the series may have further members that aren't given here. A pair of members is compared in the methods that have both. The methods disagree on it if two put it in opposite orders, each by more than any stated margin, and it's otherwise too close to tell if one is within that margin. Signs are counted likewise. A percentage is null where the mean size is within the margin. Agreement between methods doesn't show that they're right.", "quantities": [{"quantity": "the principal hyperfine coupling of ¹⁷O, for the shell and along the axis where it's largest in HSE06, in MHz", "methods_and_checks": ["These are calculated by DFT in VASP, in HSE06, a dielectric-dependent PBE0, r²SCAN and PBEsol, all at HSE06's static structure, with no spin–orbit coupling. Even in the hybrids, a small isotropic part can be off by tens of per cent or more for that reason, as each record's tests on radicals show. Each cell has one k-point. For the same spin density a coupling goes as 1/S. Against measured couplings, HSE06's median error in size was 7% for nuclei other than transition-metal guests' own, which passed our check, and 39% for those, which missed it: d³ and d⁵ ions were too small, and the d⁷ and d⁸ ions of Co, Ni and Cu too large."], "members": [{"member": "Al_Sn, S = 1/2", "HSE06": -311.0, "DD-PBE0": -310.0, "r²SCAN": -287.0, "PBEsol": -150.0}, {"member": "Ga_Sn, S = 1/2", "HSE06": -317.0, "DD-PBE0": -316.0, "r²SCAN": -297.0, "PBEsol": -150.0}, {"member": "Zn_Sn, S = 1", "HSE06": -160.0, "DD-PBE0": -159.0, "r²SCAN": -173.0, "PBEsol": -95.8}], "agreement": {"margin": 1.0, "all methods": {"on_each_member's_sign": {"agree": 3, "disagree": 0}, "on_each_pair's_order": {"agree": 2, "disagree": 0, "too_close_to_tell": 1}}, "DD-PBE0 against HSE06": {"on_each_member's_sign": {"agree": 3, "disagree": 0}, "on_each_pair's_order": {"agree": 3, "disagree": 0}, "mean_difference": 1.0, "mean_absolute_difference_as_percent_of_the_mean_size": 0.4, "mean_absolute_difference_in_changes_between_members_as_percent_of_their_mean_size": 0.0}, "r²SCAN against HSE06": {"on_each_member's_sign": {"agree": 3, "disagree": 0}, "on_each_pair's_order": {"agree": 3, "disagree": 0}, "mean_difference": 10.3, "mean_absolute_difference_as_percent_of_the_mean_size": 7.2, "mean_absolute_difference_in_changes_between_members_as_percent_of_their_mean_size": 23.6}, "PBEsol against HSE06": {"on_each_member's_sign": {"agree": 3, "disagree": 0}, "on_each_pair's_order": {"agree": 2, "disagree": 0, "too_close_to_tell": 1}, "mean_difference": 131.0, "mean_absolute_difference_as_percent_of_the_mean_size": 49.8, "mean_absolute_difference_in_changes_between_members_as_percent_of_their_mean_size": 65.5}}}, {"quantity": "the principal hyperfine coupling of ¹¹⁹Sn, for the shell and along the axis where it's largest in HSE06, in MHz", "methods_and_checks": ["These are calculated by DFT in VASP, in HSE06, a dielectric-dependent PBE0, r²SCAN and PBEsol, all at HSE06's static structure, with no spin–orbit coupling. Even in the hybrids, a small isotropic part can be off by tens of per cent or more for that reason, as each record's tests on radicals show. Each cell has one k-point. For the same spin density a coupling goes as 1/S. Against measured couplings, HSE06's median error in size was 7% for nuclei other than transition-metal guests' own, which passed our check, and 39% for those, which missed it: d³ and d⁵ ions were too small, and the d⁷ and d⁸ ions of Co, Ni and Cu too large."], "members": [{"member": "Al_Sn, S = 1/2", "HSE06": 103.0, "DD-PBE0": 103.0, "r²SCAN": 115.0, "PBEsol": 124.0}, {"member": "Ga_Sn, S = 1/2", "HSE06": 116.0, "DD-PBE0": 116.0, "r²SCAN": 129.0, "PBEsol": 134.0}, {"member": "Zn_Sn, S = 1", "HSE06": 75.7, "DD-PBE0": 75.5, "r²SCAN": 85.2, "PBEsol": 101.0}], "agreement": {"margin": 1.0, "all methods": {"on_each_member's_sign": {"agree": 3, "disagree": 0}, "on_each_pair's_order": {"agree": 3, "disagree": 0}}, "DD-PBE0 against HSE06": {"on_each_member's_sign": {"agree": 3, "disagree": 0}, "on_each_pair's_order": {"agree": 3, "disagree": 0}, "mean_difference": -0.0667, "mean_absolute_difference_as_percent_of_the_mean_size": 0.1, "mean_absolute_difference_in_changes_between_members_as_percent_of_their_mean_size": 0.5}, "r²SCAN against HSE06": {"on_each_member's_sign": {"agree": 3, "disagree": 0}, "on_each_pair's_order": {"agree": 3, "disagree": 0}, "mean_difference": 11.5, "mean_absolute_difference_as_percent_of_the_mean_size": 11.7, "mean_absolute_difference_in_changes_between_members_as_percent_of_their_mean_size": 8.7}, "PBEsol against HSE06": {"on_each_member's_sign": {"agree": 3, "disagree": 0}, "on_each_pair's_order": {"agree": 3, "disagree": 0}, "mean_difference": 21.4, "mean_absolute_difference_as_percent_of_the_mean_size": 21.8, "mean_absolute_difference_in_changes_between_members_as_percent_of_their_mean_size": 18.1}}}]}